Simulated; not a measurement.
{"property": "how strain changes a point defect's energies", "host": "quartz-type GeO2", "formula": "GeO2", "defect": "Hf on a site of Ge paired with a vacancy of O", "symbol": "Hf_Ge–v_O", "method": "Plane-wave PAW DFT, in a supercell of 126 sites with one k-point away from Γ, Gaussian smearing of 0.01 eV and no symmetry, at 0 K and without vibrations, dispersion or spin–orbit coupling. Each charge starts from its own lowest site, structure and spin, which a search of many sites, rebonded shapes and random moves had found in r²SCAN and HSE06, without strain and with an older build. HSE06 relaxed the atoms to 0.005 eV/Å without strain, and to 0.01 at each strain of the series. DD-r²SCAN and r²SCAN each moved the atoms again, without strain. Each method has its own lattice and elastic constants, and its cutoff's middle is 510 eV in HSE06, 570 eV in DD-r²SCAN and 570 eV in r²SCAN. DD-r²SCAN is a dielectric-dependent global hybrid on r²SCAN, whose 33.9% of exact exchange is the inverse of r²SCAN's optical permittivity. Each relaxed cell was searched for lower electronic states. A strained one starts from the unstrained structure and magnetic order, so another form may come lower under strain. Dipoles come from the stress less the perfect supercell's, averaged over the defect's own symmetry. Charged formation energies have Kumagai and Oba's correction, with r²SCAN's static permittivity and its slope in the strain. Their dipoles take the band edge's own slope, in place of the program's estimated offset.", "known_error": "Against measurements, and as a share of their mean size, HSE06 missed the volumes of 12 dopants in Si, Ge, GaAs and diamond by 20% on average, the pressure shifts of 16 levels in Si, Ge, GaAs and InP by 19%, and the traceless dipoles of 6 defects in Si and diamond by 26%, with every clear sign right. Most of those levels' shifts are largely the band's own. No other host was checked, and so no oxide or nitride.", "definitions": "Strain and stress are positive in tension. The conventional cell's a lies along x and its b in the plane of x and y, and tensors are listed as xx, yy, zz, yz, xz and xy. The elastic dipole is minus the formation energy's slope in the strain, with the atoms' chemical potentials fixed. The relaxation volume is that energy's slope in the pressure, where 1 Å³ is 6.24 meV/GPa. It's the crystal's change of volume at a fixed number of sites. An atom's listed neighbours are only its nearest, and may leave out bonds that are over about a tenth longer. So these volumes and the series leave out the new site that a vacancy's atom may take elsewhere, which its formation volume and enthalpy would include. A charged defect's values depend on where its electrons go, and have the Fermi level tied to the valence band's top unless they name the conduction band. Where a strain splits either edge, dipoles and slopes take its mean, while the series takes the highest valence state and the lowest conduction one. Under biaxial strain the crystal is a film on the named plane with a free face, and under uniaxial stress a bar along the named direction with free sides, both by linear elasticity. Slopes are for the printed orientation under each equivalent plane or direction. The series takes at each sign the one that lowers the energy most, as if the defect could turn. Each charge is oriented and turned by itself, so the difference of two charges' printed slopes needn't be a level's. The values hold only for the printed form and its copies under the host's symmetry. Any form on an unlike site or along an unlike bond wasn't strained, though it can lie close in energy and have slopes of the other sign.", "notes": ["At the charge 0: In the search this pair lay above its separated parts at every Fermi level, so it isn't bound, and would last only while they can't move.", "In HSE06 the relaxation volume of the charge +2 is 5.0 Å³ by the energies at the two pressures, against 2.5 by the stress, so it's unsure or changes quickly with the volume."], "host_crystal": {"space_group": "P3_121", "a_b_c_Å": {"HSE06": [5.066, 5.066, 5.698], "DD-r²SCAN": [4.996, 4.996, 5.633], "r²SCAN": [4.987, 4.987, 5.675]}, "volume_per_atom_Å3": {"HSE06": 14.07, "DD-r²SCAN": 13.53, "r²SCAN": 13.58}, "bulk_modulus_GPa": {"HSE06": 37, "DD-r²SCAN": 39, "r²SCAN": 40}, "elastic_constants_in_HSE06_GPa": {"C11": 62, "C12": 19, "C13": 22, "C14": -3, "C24": 3, "C33": 99, "C44": 37, "C56": -3, "C66": 22}, "band_gap_eV": {"HSE06": 5.51, "DD-r²SCAN": 7.84, "r²SCAN": 4.22}, "gap_under_pressure_meV_per_GPa": {"HSE06": 56.0, "DD-r²SCAN": 51.3, "r²SCAN": 41.7}, "dipole_to_add_per_unit_charge_for_the_conduction_band_in_HSE06_eV": [2.2, 2.2, 1.5, 0.0, 0.0, 0.0]}, "states": [{"charge": 2, "net_spin_μB": 0, "structure_in_HSE06": {"point_group_within_0.1_Å": "1", "in_words": "One Hf lies between the sites, with 3 O at 1.89 to 1.96 Å and 2 O at 2.27 to 2.32 Å. One Ge lies between the sites, with 3 O at 1.70 to 1.72 Å and 1 O at 1.93 Å. A site of Ge, which in the perfect crystal has 4 neighbours at a mean 1.74 Å, is empty, with 3 O at 1.75 to 2.00 Å from its middle. A site of Ge, which in the perfect crystal has 4 neighbours at a mean 1.74 Å, is empty, with 3 O at 1.77 to 1.99 Å from its middle. In all, the count of empty sites is 3, and that of guests and atoms off their own sites 2. The host's other largest moves are O by 0.47 Å, O by 0.35 Å and O by 0.32 Å.", "nearest_atoms_Å": ["Hf -2.64 0.11 -1.44", "Ge 2.21 0.51 1.85", "O 3.12 0.59 0.41", "O 1.46 -0.94 2.37", "O 1.01 1.74 1.80", "O -2.02 -1.74 -1.55", "O -1.33 1.05 -2.43", "O 3.62 0.78 3.15", "O -2.29 0.43 0.46", "O -4.60 -0.30 -0.39", "O -3.73 -0.84 -3.25", "O -4.13 2.41 -1.66"]}, "Bader_charges_and_volumes_in_HSE06": "Hf +2.73 e and 11.2 Å³; Ge +2.57 e and 8.0 Å³; the perfect host's Ge +2.60 e and 7.5 Å³; the perfect host's O -1.30 e and 17.3 Å³", "elastic_dipole_eV": {"HSE06": [-0.4, -0.4, 4.8, 1.0, -5.7, 0.1], "DD-r²SCAN": [0.2, -0.5, 6.5, 1.3, -6.6, 0.2], "r²SCAN": [1.1, 0.4, 6.9, 1.3, -6.1, 0.5]}, "relaxation_volume_Å3": {"HSE06": 2.5, "DD-r²SCAN": 4.5, "r²SCAN": 7.1}, "relaxation_volume_with_the_Fermi_level_at_the_conduction_band_Å3": {"HSE06": 20.5, "DD-r²SCAN": 20.9, "r²SCAN": 20.4}, "slopes_of_the_formation_energy": {"meV_per_%_of_biaxial_strain": {"(0 0 1)": {"HSE06": 30, "DD-r²SCAN": 30, "r²SCAN": 17}}, "meV_per_%_of_strain_under_uniaxial_stress": {"[1 0 0]": {"HSE06": 10, "DD-r²SCAN": 5, "r²SCAN": 1}, "[1 1 0]": {"HSE06": 16, "DD-r²SCAN": 17, "r²SCAN": 3}, "[0 1 0]": {"HSE06": 8, "DD-r²SCAN": 10, "r²SCAN": 13}}}}, {"charge": 0, "net_spin_μB": 0, "structure_in_HSE06": {"point_group_within_0.1_Å": "1", "in_words": "One Hf has 3 O at 1.90 to 1.91 Å, and lies 0.25 Å from a site of Ge, which in the perfect crystal has 4 neighbours at a mean 1.74 Å. A site of O, which in the perfect crystal has 2 neighbours at a mean 1.74 Å, is empty, with 1 Ge at 1.54 Å and 1 Hf at 1.57 Å from its middle. The host's other largest moves are O by 0.33 Å.", "nearest_atoms_Å": ["Hf 0.33 0.37 0.63", "Ge -1.81 -0.11 -1.10", "O 2.08 0.54 -0.10", "O -0.15 2.03 1.44", "O 0.39 -0.93 2.02"]}, "Bader_charges_and_volumes_in_HSE06": "Hf +2.57 e and 14.0 Å³", "elastic_dipole_eV": {"HSE06": [2.5, 1.5, 2.3, 1.7, -2.4, -2.1], "DD-r²SCAN": [2.3, 1.1, 2.0, 2.1, -2.4, -2.2], "r²SCAN": [1.2, 1.0, 1.8, 2.2, -2.0, -2.1]}, "relaxation_volume_Å3": {"HSE06": 8.9, "DD-r²SCAN": 7.3, "r²SCAN": 5.0}, "slopes_of_the_formation_energy": {"meV_per_%_of_biaxial_strain": {"(0 0 1)": {"HSE06": -30, "DD-r²SCAN": -26, "r²SCAN": -15}}, "meV_per_%_of_strain_under_uniaxial_stress": {"[1 0 0]": {"HSE06": -19, "DD-r²SCAN": -19, "r²SCAN": -6}, "[1 1 0]": {"HSE06": 17, "DD-r²SCAN": 22, "r²SCAN": 20}, "[0 1 0]": {"HSE06": -32, "DD-r²SCAN": -31, "r²SCAN": -29}}}}], "levels": [{"transition": "(+2/0)", "notes": ["These charges' lowest forms are different centres, on unlike sites, along unlike axes or with their parts exchanged. So this level and its shifts hold only if the defect can move from one to the other."], "above_the_valence_band_eV": {"HSE06": 3.31, "DD-r²SCAN": 4.58, "r²SCAN": 2.41}, "growth_of_its_distance_from_the_valence_band_meV_per_GPa": {"HSE06": 20, "DD-r²SCAN": 9, "r²SCAN": -6}, "growth_of_its_distance_from_the_conduction_band_meV_per_GPa": {"HSE06": 36, "DD-r²SCAN": 42, "r²SCAN": 48}}], "agreement_of_the_methods": "Each of the defect's volumes and slopes has 3 methods. Of the 13 that aren't close to zero, they differ on the sign of 1 (the shift of (+2/0) from the valence band), and their range is a median 45% of the largest size. They differ on the order of the charges' volumes.", "series_in_HSE06": {"hydrostatic_pressure": {"volume_change_%": [-1.5, 0.0, 1.5], "pressure_GPa": [0.57, 0.0, -0.55], "band_gap_eV": [5.543, 5.513, 5.48], "charge_+2": {"change_in_formation_energy_meV": [20, 0, -15], "the_same_at_the_conduction_band_meV": [80, 0, -81], "mean_distance_from_Hf_to_its_3_nearest_O_Å": [1.934, 1.934, 1.934]}, "charge_0": {"change_in_formation_energy_meV": [30, 0, -33], "mean_distance_from_Hf_to_its_3_nearest_O_Å": [1.906, 1.906, 1.906], "mean_distance_from_an_empty_site_of_O_to_its_neighbours_Å": [1.557, 1.557, 1.558]}, "(+2/0)_between_different_centres_above_the_valence_band_eV": [3.318, 3.313, 3.304]}, "biaxial_strain_on_(0 0 1)": {"strain_%": [-2.0, -1.0, 0.0, 1.0, 2.0], "stress_GPa": [-1.51, -0.73, 0.0, 0.7, 1.36], "volume_change_per_unit_strain": 1.55, "band_gap_eV": [5.557, 5.546, 5.513, 5.474, 5.432], "rise_of_the_valence_top_beyond_its_mean_slope_meV": [26, 3, 0, 0, 0], "charge_+2": {"change_in_formation_energy_meV": [3, -19, 0, 23, 45], "the_same_at_the_conduction_band_meV": [90, 47, 0, -55, -117], "mean_distance_from_Hf_to_its_3_nearest_O_Å": [1.936, 1.935, 1.934, 1.933, 1.933]}, "charge_0": {"change_in_formation_energy_meV": [45, 27, 0, -34, -72], "mean_distance_from_Hf_to_its_3_nearest_O_Å": [1.906, 1.906, 1.906, 1.906, 1.906], "mean_distance_from_an_empty_site_of_O_to_its_neighbours_Å": [1.55, 1.555, 1.557, 1.559, 1.559]}, "(+2/0)_between_different_centres_above_the_valence_band_eV": [3.334, 3.336, 3.313, 3.284, 3.254]}, "uniaxial_stress_along_[1 0 0]_unless_another_is_named": {"strain_%": [-1.0, 0.0, 1.0], "stress_GPa": [-0.52, 0.0, 0.54], "volume_change_per_unit_strain": 0.58, "band_gap_eV": [5.525, 5.513, 5.498], "charge_+2": {"direction": ["[1 1 0]", null, "[0 1 0]"], "change_in_formation_energy_meV": [-12, 0, 9], "the_same_at_the_conduction_band_meV": [12, 0, -21], "mean_distance_from_Hf_to_its_3_nearest_O_Å": [1.934, 1.934, 1.932]}, "charge_0": {"direction": ["[1 1 0]", null, "[0 1 0]"], "change_in_formation_energy_meV": [-18, 0, -33], "mean_distance_from_Hf_to_its_3_nearest_O_Å": [1.906, 1.906, 1.906], "mean_distance_from_an_empty_site_of_O_to_its_neighbours_Å": [1.557, 1.557, 1.558]}, "(+2/0)_between_different_centres_above_the_valence_band_eV": [3.31, 3.313, 3.292]}}, "run_times": ["HSE06 relaxation and search for lower states of the perfect supercell, in the DFT code (126 atoms): 28 s on one H200.", "HSE06 relaxation and search for lower states, in the DFT code, 2 runs (125 atoms): 28 to 33 s each on one H100.", "HSE06 relaxations and searches for lower states under strain of the perfect supercell, in the DFT code, 4 runs (126 atoms): 42 to 70 s each on one H200.", "HSE06 relaxations and searches for lower states under strain, in the DFT code, 2 runs (125 atoms): 159 to 208 s each on one H100.", "DD-r²SCAN relaxation and search for lower states of the perfect supercell, in the DFT code (126 atoms): 34 s on one H200.", "DD-r²SCAN relaxation and search for lower states, in the DFT code, 2 runs (125 atoms): 44 to 51 s each on one H100.", "r²SCAN relaxation and search for lower states of the perfect supercell, in the DFT code (126 atoms): 163 s on 8 vCPUs (AMD EPYC).", "r²SCAN relaxation and search for lower states, in the DFT code, 2 runs (125 atoms): 189 to 226 s each on 8 vCPUs (AMD EPYC 9755)."]}